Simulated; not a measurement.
{"formula": "LaMn10Si2", "space_group": "C2", "property": "Bader charges", "method": {"name": "r²SCAN, with Bader's analysis of the density", "program": "our DFT code", "known_error": "In our tests on over 100 crystals, our DFT code's and VASP's mean charges of an element differed by 0.01 e in the median, and by about 0.3 e at most, in perchlorates, where our DFT code's match a calculation with all the electrons."}, "notes": ["Sites are numbered by element in the order of the structure's list, and are given only where an element's atoms differ by 0.05 e or more.", "A Bader charge is not an oxidation state: in a salt it's usually smaller, and in an alloy it also counts how the atoms share the space.", "Our own script averages the atoms' charges, and gives any maximum of the density on a bond between two like atoms of a non-metal or metalloid to those atoms.", "Electrons between the atoms, as in an electride, count as an atom's unless the density has a maximum there.", "The remaining notes are on the crystal's structure and ground state.", "A non-collinear magnetic order, of which none was calculated, may be lower.", "r²SCAN can give a metal moments that are too large, or that the real one lacks, and can choose the wrong order.", "r²SCAN's large moments on Mn made several metals' volumes over 5% too large in our tests."], "caution": "The crystal's structure or ground state is in some doubt; see the notes after the results.", "structure": {"cell": {"a": 12.542, "b": 5.006, "c": 8.722, "beta": 134.04}, "sites": [["La", "2a", 0, 0, 0], ["Mn", "4c", 0.0006, 0.9935, 0.6431], ["Mn", "4c", 0.0035, 0.517, 0.2166], ["Mn", "4c", 0.1386, 0.5329, 0.6402], ["Mn", "4c", 0.2385, 0.2521, 0.9881], ["Mn", "4c", 0.2433, 0.2771, 0.4951], ["Si", "4c", 0.2319, 0.5209, 0.2335]], "relaxed_in": "r²SCAN", "starting_structure": "a guess, made by putting other elements into a structure that a learned potential had relaxed, and scaling its cell"}, "values": {"mean_charges_e": {"La": 1.29, "Mn": 0.07, "Si": -0.97}, "charges_of_unlike_sites_e": {"Mn1": 0.21, "Mn2": 0.07, "Mn3": 0.21, "Mn4": -0.06, "Mn5": -0.1}, "mean_basin_volumes_Å3": {"La": 20.5, "Mn": 13.9, "Si": 18.6}}, "ground_state": {"method": "r²SCAN", "program": "our DFT code", "energy_above_hull_meV_per_atom": 89, "magnetic_order": "antiferromagnetic"}, "notes_on_the_results": {"notes": ["The remaining notes are on the crystal's structure and ground state.", "The crystal's relaxation began in space group Immm with 13 atoms in the primitive cell, and didn't keep that symmetry.", "Against the structure on which the magnetic orders were first compared, the lowest one's relaxation strains the crystal by up to 1.4% and shifts atoms by up to 0.12 Å."]}, "run_times": {"this_property": ["Our DFT code, r²SCAN single point with Bader charges (13 atoms, 500 k-points, spin-polarised): 3.5 min on 16 vCPUs (AMD EPYC)."]}}